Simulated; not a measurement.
{"series": "Br in conducting carbides, at vacancies", "what_changes": "the host", "about": "These values are gathered from the members' own records, and the series may have further members that aren't given here. A pair of members is compared in the methods that have both. The methods disagree on it if two put it in opposite orders, each by more than any stated margin, and it's otherwise too close to tell if one is within that margin. Signs are counted likewise. A percentage is null where the mean size is within the margin. Agreement between methods doesn't show that they're right.", "quantities": [{"quantity": "the static solution energy from the guest's element, with the removed atom going to its own pure element, in eV", "methods_and_checks": ["The guest's element is taken as Br₂ gas, which is not its standard state. Calculated in VASP, in an ideal crystal, at r²SCAN's structures, which began from learned potentials' searches. The other methods are single points. We found no sound measurement for this sort of guest and host, so these values are unchecked."], "members": [{"member": "TiC (C site)", "note": "In the lowest interstitial at least one of the host's atoms has left its own site, which may take a high barrier. The values assume that such an atom stays near, though it may go off altogether and leave the guest with a vacancy. Its own record lists a doubt.", "r²SCAN": 2.63, "r²SCAN+rVV10": 2.48, "PBEsol": 2.45, "RPBE": 3.04}, {"member": "TiC (Ti site)", "note": "In the lowest interstitial at least one of the host's atoms has left its own site, which may take a high barrier. The values assume that such an atom stays near, though it may go off altogether and leave the guest with a vacancy. That vacancy isn't a plain one: when alone a host atom leaves its site, and with the guest a host atom leaves its site. Its own record lists a doubt.", "r²SCAN": 8.11, "r²SCAN+rVV10": 8.04, "PBEsol": 7.62, "RPBE": 7.88}, {"member": "Mo₂C (C site)", "note": "This crystal has empty places, and in the lowest interstitial at least one of its atoms has left its own site, which may take a high barrier. The values assume that such an atom stays near, though it may go off altogether and leave the guest with a vacancy. By the quicker settings, the guest in the undisturbed crystal lies about 0.7 eV higher, and would have a higher solution energy, a stronger binding to vacancies and perhaps a lower barrier, by up to that much. Its own record lists a doubt.", "r²SCAN": 6.46, "r²SCAN+rVV10": 6.35, "PBEsol": 6.22, "RPBE": 6.72}, {"member": "Mo₂C (Mo site)", "note": "This crystal has empty places, and in the lowest interstitial at least one of its atoms has left its own site, which may take a high barrier. The values assume that such an atom stays near, though it may go off altogether and leave the guest with a vacancy. By the quicker settings, the guest in the undisturbed crystal lies about 0.7 eV higher, and would have a higher solution energy, a stronger binding to vacancies and perhaps a lower barrier, by up to that much. That vacancy isn't a plain one: with the guest a host atom leaves its site. Its own record lists a doubt.", "r²SCAN": 4.31, "r²SCAN+rVV10": 4.18, "PBEsol": 4.15, "RPBE": 4.62}, {"member": "TaC (C site)", "note": "Its own record lists a doubt.", "r²SCAN": 5.41, "r²SCAN+rVV10": 5.25, "PBEsol": 5.18, "RPBE": 5.78}, {"member": "TaC (Ta site)", "note": "That vacancy isn't a plain one: with the guest a host atom leaves its site. Its own record lists a doubt.", "r²SCAN": 8.94, "r²SCAN+rVV10": 8.86, "PBEsol": 8.63, "RPBE": 8.98}, {"member": "WC (C site)", "note": "Its own record lists a doubt.", "r²SCAN": 5.82, "r²SCAN+rVV10": 5.63, "PBEsol": 5.43, "RPBE": 6.2}, {"member": "WC (W site)", "note": "Its own record lists a doubt.", "r²SCAN": 9.53, "r²SCAN+rVV10": 9.37, "PBEsol": 8.83, "RPBE": 9.33}], "agreement": {"margin": 0.03, "all methods": {"on_each_member's_sign": {"agree": 8, "disagree": 0}, "on_each_pair's_order": {"agree": 28, "disagree": 0}}, "r²SCAN+rVV10 against r²SCAN": {"on_each_member's_sign": {"agree": 8, "disagree": 0}, "on_each_pair's_order": {"agree": 28, "disagree": 0}, "mean_difference": -0.131, "mean_absolute_difference_as_percent_of_the_mean_size": 2.1, "mean_absolute_difference_in_changes_between_members_as_percent_of_their_mean_size": 1.8}, "PBEsol against r²SCAN": {"on_each_member's_sign": {"agree": 8, "disagree": 0}, "on_each_pair's_order": {"agree": 28, "disagree": 0}, "mean_difference": -0.337, "mean_absolute_difference_as_percent_of_the_mean_size": 5.3, "mean_absolute_difference_in_changes_between_members_as_percent_of_their_mean_size": 7.3}, "RPBE against r²SCAN": {"on_each_member's_sign": {"agree": 8, "disagree": 0}, "on_each_pair's_order": {"agree": 28, "disagree": 0}, "mean_difference": 0.168, "mean_absolute_difference_as_percent_of_the_mean_size": 4.3, "mean_absolute_difference_in_changes_between_members_as_percent_of_their_mean_size": 10.5}}}, {"quantity": "the static binding energy of an interstitial guest to the vacancy, positive where they attract, in eV", "methods_and_checks": ["Calculated in VASP, in an ideal crystal, at r²SCAN's structures, which began from learned potentials' searches. The other methods are single points. We found no sound measurement for this sort of guest and host, so these values are unchecked."], "members": [{"member": "TiC (C site)", "note": "In the lowest interstitial at least one of the host's atoms has left its own site, which may take a high barrier. The values assume that such an atom stays near, though it may go off altogether and leave the guest with a vacancy. Its own record lists a doubt.", "r²SCAN": 4.11, "r²SCAN+rVV10": 4.24, "PBEsol": 3.59, "RPBE": 3.44}, {"member": "TiC (Ti site)", "note": "In the lowest interstitial at least one of the host's atoms has left its own site, which may take a high barrier. The values assume that such an atom stays near, though it may go off altogether and leave the guest with a vacancy. That vacancy isn't a plain one: when alone a host atom leaves its site, and with the guest a host atom leaves its site. Its own record lists a doubt.", "r²SCAN": 4.27, "r²SCAN+rVV10": 4.46, "PBEsol": 3.53, "RPBE": 3.4}, {"member": "Mo₂C (C site)", "note": "This crystal has empty places, and in the lowest interstitial at least one of its atoms has left its own site, which may take a high barrier. The values assume that such an atom stays near, though it may go off altogether and leave the guest with a vacancy. By the quicker settings, the guest in the undisturbed crystal lies about 0.7 eV higher, and would have a higher solution energy, a stronger binding to vacancies and perhaps a lower barrier, by up to that much. Its own record lists a doubt.", "r²SCAN": 1.3, "r²SCAN+rVV10": 1.27, "PBEsol": 1.34, "RPBE": 1.31}, {"member": "Mo₂C (Mo site)", "note": "This crystal has empty places, and in the lowest interstitial at least one of its atoms has left its own site, which may take a high barrier. The values assume that such an atom stays near, though it may go off altogether and leave the guest with a vacancy. By the quicker settings, the guest in the undisturbed crystal lies about 0.7 eV higher, and would have a higher solution energy, a stronger binding to vacancies and perhaps a lower barrier, by up to that much. That vacancy isn't a plain one: with the guest a host atom leaves its site. Its own record lists a doubt.", "r²SCAN": 4.93, "r²SCAN+rVV10": 5.07, "PBEsol": 5.24, "RPBE": 4.87}, {"member": "TaC (C site)", "note": "Its own record lists a doubt.", "r²SCAN": 5.59, "r²SCAN+rVV10": 5.69, "PBEsol": 5.57, "RPBE": 5.24}, {"member": "TaC (Ta site)", "note": "That vacancy isn't a plain one: with the guest a host atom leaves its site. Its own record lists a doubt.", "r²SCAN": 4.85, "r²SCAN+rVV10": 5.03, "PBEsol": 5.85, "RPBE": 5.0}, {"member": "WC (C site)", "note": "Its own record lists a doubt.", "r²SCAN": 7.57, "r²SCAN+rVV10": 7.68, "PBEsol": 7.48, "RPBE": 7.06}, {"member": "WC (W site)", "note": "Its own record lists a doubt.", "r²SCAN": 7.73, "r²SCAN+rVV10": 7.95, "PBEsol": 8.18, "RPBE": 7.59}], "agreement": {"margin": 0.03, "all methods": {"on_each_member's_sign": {"agree": 8, "disagree": 0}, "on_each_pair's_order": {"agree": 25, "disagree": 3}}, "r²SCAN+rVV10 against r²SCAN": {"on_each_member's_sign": {"agree": 8, "disagree": 0}, "on_each_pair's_order": {"agree": 28, "disagree": 0}, "mean_difference": 0.13, "mean_absolute_difference_as_percent_of_the_mean_size": 2.7, "mean_absolute_difference_in_changes_between_members_as_percent_of_their_mean_size": 3.6}, "PBEsol against r²SCAN": {"on_each_member's_sign": {"agree": 8, "disagree": 0}, "on_each_pair's_order": {"agree": 25, "disagree": 3}, "mean_difference": 0.0538, "mean_absolute_difference_as_percent_of_the_mean_size": 7.9, "mean_absolute_difference_in_changes_between_members_as_percent_of_their_mean_size": 27.6}, "RPBE against r²SCAN": {"on_each_member's_sign": {"agree": 8, "disagree": 0}, "on_each_pair's_order": {"agree": 26, "disagree": 2}, "mean_difference": -0.305, "mean_absolute_difference_as_percent_of_the_mean_size": 6.8, "mean_absolute_difference_in_changes_between_members_as_percent_of_their_mean_size": 18.2}}}]}